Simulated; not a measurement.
{"reaction": "Ir(CH2CHCH2)(CO)2 + HCl → IrH(CH2CHCH2)Cl(CO)2", "what": "Oxidative addition in the gas: the metal inserts into the Cl–H bond of HCl.", "abbreviations": {"CH2CHCH2": "allyl"}, "about": "One reaction of two uncharged molecules in the gas. The first is a precursor for atomic layer or chemical vapour deposition, a fragment of one or the product of its earlier exchanges, and the other a co-reactant, etchant, by-product or radical that it may meet. Such reactions run where doses overlap, and are only analogues of those on a surface. The reaction was listed by rule, so the same pair may react faster in another way, and its molecules may never have been made. Each is taken as a monomer, though some, such as BH3 and many of Al's, dimerise. Formulas show which atoms are joined, and no multiple bonds.", "method": {"program": "PySCF 2.15.1, in Gaussian basis sets with density fitting. Elements beyond Kr have scalar-relativistic core potentials, and lighter ones no relativity.", "search": "The learned potential OrbMol-v2 searched each molecule's shapes, conformers and spins. It sought the path from random guesses with the bonds half made, and by drawing the free molecules together, and followed each saddle down on both sides. Isomers of one complex are taken to interconvert freely.", "structures": "The lowest few forms of each molecule and the lowest path's saddles were relaxed in ωB97X-D3(BJ), in def2-TZVP with def2-SVP on C and H. So were that path's intermediates, and the reactants' complex and the deepest one where the potential binds them by over 34 kJ/mol, in one whole spin. That functional also gave the harmonic vibrations (by finite differences), the dipoles, the Mayer bond orders and the Hirshfeld charges, whose free atoms are spherical, spin-restricted Hartree–Fock ones.", "energies": "Single points on those structures in def2-TZVPD, with no counterpoise correction. ωB97M-V is the main method, and each molecule has the spin that is lowest in it. Open shells are unrestricted, and so is a singlet saddle, pair's complex or molecule with a partly filled d shell, where ωB97X-D3(BJ) finds that lower. Those states were tested for stability only in that functional, from which the others start. The d⁰ molecules of Cr, Ru and Os were tested too, unless a doubt says otherwise, but are taken as open shells only where all four functionals prefer that by 8 kJ/mol or more, since exact exchange favours it. Other singlet molecules are restricted and untested. r²SCAN has no exact exchange, and usually puts barriers too low. Spin–orbit coupling is left out, but for the levels of free O, OH and halogen atoms, which are from separate first-order PBE0 runs in our DFT code.", "CCSD(T)": "On restricted Hartree–Fock orbitals with a frozen core, in def2-TZVPP, plus MP2's change on going to def2-QZVPP. It isn't extrapolated to a complete basis. Transition metals' outer s and p shells, and the d shells of Ga to Br and In to I, are correlated in these valence bases with no counterpoise correction, which overbinds their saddles and complexes (by up to 26 kJ/mol, or 39%, in a few tests in MP2).", "thermal_terms": "Ideal gases at 1 bar, of rigid rotors with unscaled harmonic vibrations, each in one conformer. The entropy of modes under about 100 cm⁻¹ is damped by Grimme's formula. All the methods share these terms.", "rates": "Transition-state theory from the free reactants over each saddle, with Eckart's tunnelling. That is in series with their meeting, as hard spheres 5 Å across, and with the products' parting, by detailed balance with such a meeting (or for a single product, with its falling apart at kT/h). They're forward rates, in the limit of high pressure, with any complex in a steady state. An error of 10 kJ/mol changes one eightfold at 300 °C. The shared entropies' error can be tenfold too, and isn't in the spread."}, "known_errors": ["Against measurements on small molecules, ωB97M-V missed three of our five marks. Its reaction enthalpies are off by 7 kJ/mol on average (8%) in 27 cases with no transition metal, which passed, and by 20 (24%) in 14 with one, which missed. Its 16 rates of abstraction are off threefold on average, which passed. Its 12 other rates are off twentyfold, and their changes between like cases by 106%, which missed. The worst are its only two of transition metals: Ti(NMe2)4 with NH3 is ten million times too slow, for no known reason, and Fe(CO)4 with H2, which changes spin, 20,000 times too fast. Its 20 activation energies are off by 7 kJ/mol (42%), which missed. In that order CCSD(T), which lacks that Ti case, is off by 6%, 16%, elevenfold, eightfold and 21%. Four more cases have no calculated rate. Nearly all the rates are of silanes and germanes, and none is of Mo, W, Ru, Rh or Ir, nor of an exchange between centres, a silylation, an addition to an oxo or a transfer of O.", "In 47 random cases with a rate, most of them small, a separate search from other random starts gave one over ten times higher in 1 (2%), by 300,000 times, and over ten times lower in 2.", "DFT refines only the potential's lowest saddle for a stage, unless that fails. "], "molecules": {"Ir(CH2CHCH2)(CO)2": {"spin": "singlet", "charges_e": ["Ir -0.00"], "dipole_D": 2.63, "symmetry_number": 1}, "HCl": {"spin": "singlet", "reacting_bonds": ["Cl–H 1.28 Å, order 0.99"], "charges_e": ["Cl -0.13"], "dipole_D": 1.26, "symmetry_number": 1}, "IrH(CH2CHCH2)Cl(CO)2": {"spin": "singlet", "reacting_bonds": ["Ir–Cl 2.45 Å, order 0.60", "Ir–H 1.59 Å, order 0.81"], "charges_e": ["Ir +0.15"], "dipole_D": 4.81, "symmetry_number": 1}}, "the_parted_bond_in_the_product": "Cl–H 4.04 Å, order 0.10", "reaction_enthalpy_at_298_K_kJ_mol": {"ωB97M-V": -84.7, "PW6B95-D3(BJ)": -67.2, "PBE0-D3(BJ)": -73.9, "r²SCAN-D4": -76.2, "CCSD(T)": -77.0, "range": "17.5 kJ/mol, 23% of their mean size", "signs": "agree"}, "of_which_zero_point_kJ_mol": 13.2, "reaction_entropy_at_298_K_J_mol_K": -154.6, "ωB97M-V_reaction_free_energy_at_1_bar_kJ_mol": {"100 °C": -26.9, "200 °C": -11.2, "300 °C": 4.4, "400 °C": 19.9}, "paths": [{"whole_spin": "singlet", "tries": 176, "path": "The lowest found. A lower one may exist.", "stages": [{"saddle_between": "the reactants' complex and the product, by descents on the potential, whose saddle is like this one", "imaginary_mode_cm-1": "612i", "enthalpy_over_the_free_reactants_at_298_K_kJ_mol": {"ωB97M-V": 36.7, "PW6B95-D3(BJ)": 40.9, "PBE0-D3(BJ)": 28.3, "r²SCAN-D4": 18.2, "CCSD(T)": 36.7, "range": "22.7 kJ/mol, 71% of their mean size", "signs": "agree"}, "of_which_zero_point_kJ_mol": 1.6, "entropy_at_298_K_J_mol_K": -145.2, "parting": ["Cl–H 1.61 Å, order 0.44"], "forming": ["Ir–Cl 2.62 Å, order 0.41", "Ir–H 1.67 Å, order 0.50"], "charge_on_the_first_reactants_atoms_e": 0.15, "structure_Å": "Ir 0.00 0.00 0.00; C -1.23 -1.68 -0.89; H -1.94 -1.10 -1.48; H -1.66 -2.46 -0.26; C 0.11 -1.78 -1.30; H 0.74 -2.58 -0.90; C 0.73 -0.66 -1.94; H 1.80 -0.71 -2.15; H 0.15 -0.08 -2.67; C -0.93 0.25 1.67; O -1.48 0.41 2.65; C 1.71 0.27 0.70; O 2.76 0.38 1.14; Cl -1.55 1.69 -1.25; H -0.14 1.59 -0.48"}]}], "rates": {"°C": [100, 200, 300, 400], "log10_rate_constant_cm3_per_molecule_and_s": {"ωB97M-V": [-19.0, -17.8, -17.0, -16.4], "PW6B95-D3(BJ)": [-19.6, -18.3, -17.3, -16.7], "PBE0-D3(BJ)": [-17.8, -16.9, -16.2, -15.7], "r²SCAN-D4": [-16.4, -15.8, -15.3, -14.9], "CCSD(T)": [-19.0, -17.8, -17.0, -16.3], "range": [3.2, 2.5, 2.0, 1.8]}, "ωB97M-V_log10_chance_per_collision": [-9.6, -8.4, -7.6, -7.1], "ωB97M-V_limited_at_300_°C_by": "a saddle", "ωB97M-V_tunnelling_factor_at_the_highest_saddle": [1.3, 1.2, 1.1, 1.1]}, "doubts": ["A single product has to lose its energy in collisions, so at a reactor's low pressure the rate can be far lower, or the product may fall apart in another way.", "Some of these results are doubtful; see the notes after them."], "notes_on_the_results": {"doubts": ["The product's values are for its lowest isomer, whose new ligands are 179° apart. The path may end in a higher isomer that has them side by side, and no way between the two was sought."]}, "run_times": ["search over shapes, conformers and spins, with the learned potential OrbMol-v2, 3 runs (2 to 15 atoms): 10 to 96 s each on 4 vCPUs (AMD EPYC, Intel Xeon).", "ωB97X-D3(BJ) relaxations and vibrations, and single points in four functionals, in PySCF, 2 runs (13 to 15 atoms): 795 to 1,709 s each on 8 vCPUs (AMD EPYC).", "ωB97X-D3(BJ) relaxations and vibrations, and single points in four functionals, in PySCF (2 atoms): 8 s on 4 vCPUs (AMD EPYC).", "search for a reaction's path, with the learned potential OrbMol-v2, 2 runs (15 atoms): 468 to 562 s each on 16 vCPUs (AMD EPYC).", "ωB97X-D3(BJ) saddle search and vibrations, and single points in four functionals, in PySCF (15 atoms): 930 s on 8 vCPUs (Intel Xeon).", "CCSD(T) in a triple-zeta basis, and MP2 in that and a quadruple-zeta one, in PySCF, 2 runs (15 atoms): 3,601 to 4,044 s each on 32 vCPUs (AMD EPYC).", "CCSD(T) in a triple-zeta basis, and MP2 in that and a quadruple-zeta one, in PySCF (13 atoms): 3,160 s on 16 vCPUs (Intel Xeon).", "CCSD(T) in a triple-zeta basis, and MP2 in that and a quadruple-zeta one, in PySCF (2 atoms): 4 s on 4 vCPUs (AMD EPYC)."]}